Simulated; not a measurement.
{"formula": "NbRh6Sn", "space_group": "P4/mmm", "property": "Bader charges", "method": {"name": "r²SCAN, with Bader's analysis of the density", "program": "our DFT code", "known_error": "In our tests on over 100 crystals, our DFT code's and VASP's mean charges of an element differed by 0.01 e in the median, and by about 0.3 e at most, in perchlorates, where our DFT code's match a calculation with all the electrons."}, "notes": ["Sites are numbered by element in the order of the structure's list, and are given only where an element's atoms differ by 0.05 e or more.", "A Bader charge is not an oxidation state: in a salt it's usually smaller, and in an alloy it also counts how the atoms share the space.", "Our own script averages the atoms' charges, and gives any maximum of the density on a bond between two like atoms of a non-metal or metalloid to those atoms.", "Electrons between the atoms, as in an electride, count as an atom's unless the density has a maximum there.", "The values leave out spin–orbit coupling."], "structure": {"cell": {"a": 3.897, "c": 7.786}, "sites": [["Nb", "1a", 0, 0, 0], ["Rh", "1c", 0.5, 0.5, 0], ["Rh", "1d", 0.5, 0.5, 0.5], ["Rh", "4i", 0, 0.5, 0.2423], ["Sn", "1b", 0, 0, 0.5]], "relaxed_in": "r²SCAN", "starting_structure": "a guess, made by putting other elements into another crystal's structure, and relaxing or resizing it with learned potentials"}, "values": {"mean_charges_e": {"Nb": 1.54, "Rh": -0.4, "Sn": 0.87}, "charges_of_unlike_sites_e": {"Rh1": -0.43, "Rh2": -0.36, "Rh3": -0.4}, "mean_basin_volumes_Å3": {"Nb": 11.7, "Rh": 15.4, "Sn": 14.3}}, "ground_state": {"method": "r²SCAN", "program": "our DFT code", "energy_above_hull_meV_per_atom": 0, "magnetic_order": "none"}, "run_times": {"this_property": ["Our DFT code, r²SCAN single point with Bader charges (8 atoms, 810 k-points): 21 s on 4 vCPUs (AMD EPYC)."]}}